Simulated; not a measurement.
{"formula": "Ba2Pd2Si", "space_group": "Fdd2", "property": "orbital make-up of the electronic states", "method": {"name": "r²SCAN, with Löwdin's projections of the states", "program": "our DFT code", "known_error": "In our tests on 61 crystals, our DFT code and VASP agreed within 0.05 eV on a centre and 1 point on a share nine times in ten, but another choice of orbitals often changes a share by 10 to 60% of itself, and typically moves a centre by 0.1 eV, or by 0.3 for an early metal's d and 0.7 for a metal's p."}, "notes": ["Our DFT code projects the states on free atoms' orbitals, made orthogonal by Löwdin's method, and our own script averages over energy, so counts and shares are approximate.", "A shell's centre is the mean energy of the middle 80% of its filled states, over all its element's atoms, and its marks are the means around their 10% and 90% points. Its count includes its share of the bonds, so a formally empty shell has one too.", "Energies are from the Fermi level, and states are counted down to −12 eV, or −17 for Ba 5p and Si 3p. A shell may have gaps between its marks, so its centre is a mean and needn't be a level. Weight in a distant band can pull a mark far out, and the centre too.", "Densities of states are of both spins, and are converged to about 5%, except beside narrow peaks and in dips. Those at the Fermi level are averaged over about 0.1 eV, so beside a steep edge they take in its tail.", "The rest of the states lies in shells that aren't named, such as most elements' outer s, or in no orbital, as between the atoms. Most metals' empty p shells aren't projected on, so their neighbours' counts and shares take in part of that weight.", "The empty d shell of Ba is projected on for the shares, and not for the counts.", "The d shell of Ba is wide enough to take in part of the neighbours' states, so its weight at the Fermi level can be too high.", "These states are calculated without spin–orbit coupling, which would split Ba 5p."], "caution": "The crystal's structure or ground state is in some doubt; see the notes after the results.", "structure": {"cell": {"a": 10.798, "b": 15.46, "c": 6.207}, "sites": [["Ba", "16b", 0.0805, 0.2, 0], ["Pd", "16b", 0.0943, 0.1294, 0.4916], ["Si", "8a", 0, 0, 0.2948]], "relaxed_in": "r²SCAN", "starting_structure": "a guess, made by putting other elements into a structure that a learned potential had relaxed, and scaling its cell"}, "values": {"filled_shells": {"Ba 5p": {"electrons_per_atom": 6.0, "centre_eV": -14.31, "lower_mark_eV": -14.8, "upper_mark_eV": -13.8}, "Pd 4d": {"electrons_per_atom": 9.5, "centre_eV": -3.3, "lower_mark_eV": -4.3, "upper_mark_eV": -2.4}, "Si 3p": {"electrons_per_atom": 3.6, "centre_eV": -2.48, "lower_mark_eV": -4.7, "upper_mark_eV": -0.7}}, "states_at_the_fermi_level_per_eV_per_atom": 0.1, "mean_states_per_eV_per_atom_in_ranges_from_the_fermi_level": {"−1.5 to 0 eV": 0.45, "−0.3 to 0 eV": 0.071, "0 to 0.3 eV": 0.6, "0 to 1.5 eV": 0.76}, "shares_at_the_fermi_level_percent": {"Ba 5d": 54, "Si 3p": 14, "Pd 4d": 12, "the rest": 20}, "states_at_the_fermi_level_per_eV_per_atom_of_its_element": {"Ba 5d": 0.14, "Pd 4d": 0.03, "Si 3p": 0.07}}, "ground_state": {"method": "r²SCAN", "program": "our DFT code", "energy_above_hull_meV_per_atom": 38, "magnetic_order": "none"}, "notes_on_the_results": {"notes": ["Within 1.5 eV of the Fermi level the density of states, per eV and atom and averaged over about 0.1 eV, is highest (1.00) at the upper end of that range. Within 1.5 eV of the Fermi level it is lowest (0.064) at −0.10 eV.", "The remaining notes are on the crystal's structure and ground state.", "The ground state's bands, in r²SCAN, touch or overlap only slightly, and that functional can close a real gap."]}, "run_times": {"this_property": ["Our DFT code, r²SCAN single point with density of states, 2 runs (10 atoms, 7×7×7 k-mesh, 13×13×13 k-mesh for the density of states): 69 to 92 s each on 16 vCPUs (AMD EPYC).", "Of these, the runs added for the analysis of the shells (methods run: r²SCAN) used 25 vCPU-minutes.", "Of these, the runs added for the analysis of the Fermi level (methods run: r²SCAN) used 18 vCPU-minutes.", "A calculation may also rest on runs that weren't added for it."]}}